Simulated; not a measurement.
{"formula": "TaS4", "space_group": "C2/c", "property": "orbital make-up of the electronic states", "method": {"name": "r²SCAN+rVV10, with Löwdin's projections of the states", "program": "our DFT code", "known_error": "In our tests on 61 crystals, our DFT code and VASP agreed within 0.05 eV on a centre and 1 point on a share nine times in ten, but another choice of orbitals often changes a share by 10 to 60% of itself, and typically moves a centre by 0.1 eV, or by 0.3 for an early metal's d and 0.7 for a metal's p."}, "notes": ["Our DFT code projects the states on free atoms' orbitals, made orthogonal by Löwdin's method, and our own script averages over energy, so counts and shares are approximate.", "A shell's centre is the mean energy of the middle 80% of its filled states, over all its element's atoms, and its marks are the means around their 10% and 90% points. Its count includes its share of the bonds, so a formally empty shell has one too.", "Energies are from the valence-band top, and states are counted down to −17 eV. A shell may have gaps between its marks, so its centre is a mean and needn't be a level. Weight in a distant band can pull a mark far out, and the centre too.", "The shares of the highest filled and the lowest empty state are means over any states that are degenerate with them. Those within 0.3 eV can differ, since a flatter band nearby can outweigh that state.", "The rest of the states lies in shells that aren't named, such as most elements' outer s, or in no orbital, as between the atoms. Most metals' empty p shells aren't projected on, so their neighbours' counts and shares take in part of that weight.", "These states are calculated without spin–orbit coupling, which would split Ta 5d."], "caution": "The crystal's structure or ground state is in some doubt; see the notes after the results.", "structure": {"cell": {"a": 13.272, "b": 10.454, "c": 7.01, "beta": 113.35}, "sites": [["Ta", "8f", 0.1327, 0.2486, 0.3824], ["S", "8f", 0.0095, 0.3474, 0.0191], ["S", "8f", 0.0292, 0.1504, 0.037], ["S", "8f", 0.2279, 0.1907, 0.7578], ["S", "8f", 0.2476, 0.0594, 0.5538]], "relaxed_in": "r²SCAN+rVV10", "starting_structure": "a guess, made by putting other elements into another crystal's structure, and relaxing or resizing it with learned potentials"}, "values": {"filled_shells": {"Ta 5d": {"electrons_per_atom": 3.9, "centre_eV": null, "lower_mark_eV": null, "upper_mark_eV": -0.8}, "S 3p": {"electrons_per_atom": 4.2, "centre_eV": -4.61, "lower_mark_eV": -7.7, "upper_mark_eV": -2.2}}, "shares_within_0.3_eV_of_the_valence_band_top_percent": {"Ta 5d": 68, "S 3p": 28, "the rest": 4}, "shares_within_0.3_eV_of_the_conduction_band_bottom_percent": {"S 3p": 81, "Ta 5d": 5, "the rest": 13}, "shares_of_the_highest_filled_state_percent": {"Ta 5d": 70, "S 3p": 26, "the rest": 4}, "shares_of_the_lowest_empty_state_percent": {"S 3p": 83, "Ta 5d": 2, "the rest": 16}}, "ground_state": {"method": "r²SCAN+rVV10", "program": "our DFT code", "energy_above_hull_meV_per_atom": 67, "magnetic_order": "none"}, "notes_on_the_results": {"notes": ["Part of Ta 5d lies far down, among the s bands, which pull its lower mark down to −11.4 eV, and can pull its centre too, which comes out at −4.11 eV, so neither is given as a value.", "The remaining notes are on the crystal's structure and ground state.", "Learned potentials relaxed some other structures of this formula and put them higher, and DFT didn't calculate them, so one may still be lower.", "At its size, the gap in r²SCAN+rVV10 is typically 20 to 40% too narrow, by our tests, and can be under half the real one."]}, "run_times": {"this_property": ["Our DFT code, r²SCAN+rVV10 single point with density of states (20 atoms, 80 k-points, 441-point k-mesh for the density of states): 42 s on 16 vCPUs (AMD EPYC)."]}}